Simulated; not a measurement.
{"formula": "Zr8Cu3Zn", "space_group": "P4/mmm", "property": "Bader charges", "method": {"name": "r²SCAN, with Bader's analysis of the density", "program": "our DFT code", "known_error": "In our tests on over 100 crystals, our DFT code's and VASP's mean charges of an element differed by 0.01 e in the median, and by about 0.3 e at most, in perchlorates, where our DFT code's match a calculation with all the electrons."}, "notes": ["A Bader charge is not an oxidation state: in a salt it's usually smaller, and in an alloy it also counts how the atoms share the space.", "Our own script averages the atoms' charges, and gives any maximum of the density on a bond between two like atoms of a non-metal or metalloid to those atoms.", "Electrons between the atoms, as in an electride, count as an atom's unless the density has a maximum there."], "caution": "Some of these results are doubtful; see the notes after them.", "values": {"mean_charges_e": {"Zr": null, "Cu": -1.27, "Zn": -1.19}, "mean_basin_volumes_Å3": {"Zr": 18.7, "Cu": 19.9, "Zn": 21.1}, "electrons_outside_the_atoms_per_formula_unit": null}, "structure": {"cell": {"a": 3.231, "c": 22.5}, "sites": [["Zr", "2g", 0, 0, 0.1717], ["Zr", "2g", 0, 0, 0.3239], ["Zr", "2h", 0.5, 0.5, 0.076], ["Zr", "2h", 0.5, 0.5, 0.4202], ["Cu", "1a", 0, 0, 0], ["Cu", "2h", 0.5, 0.5, 0.2477], ["Zn", "1b", 0, 0, 0.5]], "relaxed_in": "r²SCAN", "starting_structure": "a guess, made by putting other elements into another crystal's structure, and relaxing or resizing it with learned potentials"}, "ground_state": {"method": "r²SCAN", "program": "our DFT code", "energy_above_hull_meV_per_atom": 6, "magnetic_order": "none"}, "notes_on_the_results": {"notes": ["The density has maxima away from the nuclei, whose 0.94 electrons per formula unit belong to no atom.", "Some are so faint that a small change of the density could remove them. Zr has +0.74 e with them and about +0.62 without, so its charge is not settled.", "The basins leave out 2% of the cell, where the density is under 0.001 electrons per bohr³ or belongs to no atom."]}, "run_times": {"this_property": ["Our DFT code, r²SCAN single point with Bader charges (12 atoms, 484 k-points): 81 s on 4 vCPUs (Intel Xeon)."]}}